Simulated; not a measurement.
{"series": "Mn clusters on Ti(0001)", "what_changes": "the number of atoms", "about": "These values are gathered from the members' own records, and the series may have further members that aren't given here. A pair of members is compared in the methods that have both. The methods disagree on it if two put it in opposite orders, each by more than any stated margin, and it's otherwise too close to tell if one is within that margin. Signs are counted likewise. A percentage is null where the mean size is within the margin. Agreement between methods doesn't show that they're right.", "quantities": [{"quantity": "binding of the last atom, against a lone adatom, in eV", "methods_and_checks": ["Slab DFT in our DFT code, on the lowest flat and heaped clusters that a search with learned potentials and DFT found. Each semilocal method relaxed those, and any hybrid's or VASP's values are single points. A positive binding is a gain. One that breaks or much stretches a bond of the slab counts as reacted, and is used only where no other was found, or where most clusters react. A cluster is heaped if an atom sits on top of others, or stands over 1.2 Å above one and clearly further from the slab, so an upright one counts. Any other is called flat, and can be tilted, puckered or even three-dimensional. Either may be a saddle. This method missed our own marks against measurements. In r²SCAN+rVV10, dimers' binding on metals had a median error of 47% (0.09 eV; always guessing the measured median gives 34%), too strong in 6 of 14, with the right sign in 10 of 11 changes over 0.1 eV. Lone atoms' binding, nearly all on metals, had a median error of 26% (0.53 eV; always guessing the measured median gives 15%), too strong in 21 of 26, with the right sign in 48 of 62 changes over 0.1 eV. Whether the flat cluster of six is the lower gave the observed wetting in 50 of 59 pairs, and wrongly said 'wets' in 9 and 'does not wet' in 0, while guessing that metals alone are wetted gets 50. No nitride, silica or passivated face was among these. The search can miss a form's lowest cluster, and the slab, its mesh or a sheet's cell can be too small. A search of twice the effort from another seed, on 25 random pairs whose surface mostly stays intact, ended over 0.1 eV lower for 8 of 129 structures and as much higher for 1 (by at most 1.2 eV, or 11% of that one's binding against free atoms). It found 6 forms that the first hadn't, and missed 3. With a denser mesh (and a metal one layer thicker) or a wider sheet, the binding per atom of 12 clusters of four against free atoms moved by at most 0.09 eV (2%). Heaped less flat moved by at most 0.11 eV (10% of its mean size), but for one case whose new search missed the lowest heap, by 2.0 eV."], "members": [{"member": "2 atoms", "note": "In r²SCAN+rVV10 its lone adatom is another, from a wider search. Its own record lists doubts.", "PBEsol": 0.22, "r²SCAN+rVV10": 0.13, "RPBE": 0.19}, {"member": "3 atoms", "note": "In r²SCAN+rVV10 its lone adatom is another, from a wider search. Its own record lists doubts.", "PBEsol": 0.6, "r²SCAN+rVV10": 0.24, "RPBE": 0.31}, {"member": "4 atoms", "note": "A reacted structure lies 0.5 eV lower in PBEsol. In r²SCAN+rVV10 its lone adatom is another, from a wider search. Its own record lists doubts.", "PBEsol": 0.23, "r²SCAN+rVV10": 0.12, "RPBE": 0.14}, {"member": "5 atoms", "note": "In r²SCAN+rVV10 its lone adatom is another, from a wider search. Its own record lists doubts.", "PBEsol": 0.55, "r²SCAN+rVV10": 0.04, "RPBE": 0.16}, {"member": "6 atoms", "note": "In r²SCAN+rVV10 its lone adatom is another, from a wider search. Its own record lists doubts.", "PBEsol": 0.36, "r²SCAN+rVV10": 0.61, "RPBE": 0.35}], "agreement": {"margin": 0.05, "all methods": {"on_each_member's_sign": {"agree": 4, "disagree": 0, "too_close_to_tell": 1}, "on_each_pair's_order": {"agree": 4, "disagree": 4, "too_close_to_tell": 2}}, "r²SCAN+rVV10 against PBEsol": {"on_each_member's_sign": {"agree": 4, "disagree": 0, "too_close_to_tell": 1}, "on_each_pair's_order": {"agree": 4, "disagree": 4, "too_close_to_tell": 2}, "mean_difference": -0.164, "mean_absolute_difference_as_percent_of_the_mean_size": 67.3, "mean_absolute_difference_in_changes_between_members_as_percent_of_their_mean_size": 165.7}, "RPBE against PBEsol": {"on_each_member's_sign": {"agree": 5, "disagree": 0}, "on_each_pair's_order": {"agree": 4, "disagree": 1, "too_close_to_tell": 5}, "mean_difference": -0.162, "mean_absolute_difference_as_percent_of_the_mean_size": 41.3, "mean_absolute_difference_in_changes_between_members_as_percent_of_their_mean_size": 94.4}}}, {"quantity": "heaped less flat, for the whole cluster (positive if flat is lower), in eV", "methods_and_checks": ["Slab DFT in our DFT code, on the lowest flat and heaped clusters that a search with learned potentials and DFT found. Each semilocal method relaxed those, and any hybrid's or VASP's values are single points. A positive binding is a gain. One that breaks or much stretches a bond of the slab counts as reacted, and is used only where no other was found, or where most clusters react. A cluster is heaped if an atom sits on top of others, or stands over 1.2 Å above one and clearly further from the slab, so an upright one counts. Any other is called flat, and can be tilted, puckered or even three-dimensional. Either may be a saddle. This method missed our own marks against measurements. In r²SCAN+rVV10, dimers' binding on metals had a median error of 47% (0.09 eV; always guessing the measured median gives 34%), too strong in 6 of 14, with the right sign in 10 of 11 changes over 0.1 eV. Lone atoms' binding, nearly all on metals, had a median error of 26% (0.53 eV; always guessing the measured median gives 15%), too strong in 21 of 26, with the right sign in 48 of 62 changes over 0.1 eV. Whether the flat cluster of six is the lower gave the observed wetting in 50 of 59 pairs, and wrongly said 'wets' in 9 and 'does not wet' in 0, while guessing that metals alone are wetted gets 50. No nitride, silica or passivated face was among these. The search can miss a form's lowest cluster, and the slab, its mesh or a sheet's cell can be too small. A search of twice the effort from another seed, on 25 random pairs whose surface mostly stays intact, ended over 0.1 eV lower for 8 of 129 structures and as much higher for 1 (by at most 1.2 eV, or 11% of that one's binding against free atoms). It found 6 forms that the first hadn't, and missed 3. With a denser mesh (and a metal one layer thicker) or a wider sheet, the binding per atom of 12 clusters of four against free atoms moved by at most 0.09 eV (2%). Heaped less flat moved by at most 0.11 eV (10% of its mean size), but for one case whose new search missed the lowest heap, by 2.0 eV."], "members": [{"member": "4 atoms", "note": "A reacted structure lies 0.5 eV lower in PBEsol. In r²SCAN+rVV10 its lone adatom is another, from a wider search. Its own record lists doubts.", "PBEsol": 1.33, "r²SCAN+rVV10": 1.22, "RPBE": 1.16}, {"member": "5 atoms", "note": "In r²SCAN+rVV10 its lone adatom is another, from a wider search. Its own record lists doubts.", "PBEsol": 1.43, "r²SCAN+rVV10": 1.02, "RPBE": 1.11}, {"member": "6 atoms", "note": "In r²SCAN+rVV10 its lone adatom is another, from a wider search. Its own record lists doubts.", "PBEsol": 0.65}], "agreement": {"margin": 0.05, "all methods": {"on_each_member's_sign": {"agree": 2, "disagree": 0}, "on_each_pair's_order": {"agree": 0, "disagree": 1}}, "r²SCAN+rVV10 against PBEsol": {"on_each_member's_sign": {"agree": 2, "disagree": 0}, "on_each_pair's_order": {"agree": 0, "disagree": 1}, "mean_difference": -0.26, "mean_absolute_difference_as_percent_of_the_mean_size": 18.8, "mean_absolute_difference_in_changes_between_members_as_percent_of_their_mean_size": 300.0}, "RPBE against PBEsol": {"on_each_member's_sign": {"agree": 2, "disagree": 0}, "on_each_pair's_order": {"agree": 0, "disagree": 0, "too_close_to_tell": 1}, "mean_difference": -0.245, "mean_absolute_difference_as_percent_of_the_mean_size": 17.8, "mean_absolute_difference_in_changes_between_members_as_percent_of_their_mean_size": 150.0}}}]}